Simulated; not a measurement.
{"material": "amorphous Si₆₂Al₃₈ oxide", "family": "silicate, aluminate and oxynitride glasses", "design": {"Al": 38, "Mg": 0, "Sr": 0, "La": 0, "Y": 0, "Sc": 0, "Ta": 0, "Ti": 0, "nitrogen": 0}, "nominal_atomic_percent": {"Si": 22.06, "Al": 13.52, "O": 64.41}, "method": "One small cell of this glass, which a learned potential quenched from the melt. r²SCAN in the DFT code relaxed the atoms without spin, in a cell whose volume the potential had set, and HSE06 was run on the result. A gap lies between a cell's highest filled and lowest empty levels at Γ, so tail and defect states count. The formation energy is from the elements' crystals and O₂ and N₂ molecules, with no correction. The quench is many orders of magnitude faster than any real melt's, and the glass has no hydrogen or pores, so a deposited film may be denser or lighter. This composition may crystallise or unmix when it is really melted.", "check_against_measurements": "None of these values has been checked against measurements.", "atoms_in_the_cell": {"Al": 12, "O": 52, "Si": 17}, "shows_crystalline_order": false, "formation_energy_ev_per_atom": -2.984, "r2scan_gap_ev": 4.91, "hse06_gap_ev": 6.05, "relaxation": {"converged": true, "steps": 7, "energy_change_ev": -0.116, "largest_force_left_ev_per_angstrom": 0.02}, "structure_from_the_learned_potential": {"cubic_cell_side_angstrom": 10.415, "positions_angstrom": {"Al": [[8.575, 2.178, 3.883], [3.719, 9.899, 0.774], [2.594, 10.165, 8.106], [4.423, 9.752, 3.621], [2.211, 6.995, 1.761], [6.564, 0.718, 1.555], [2.428, 2.252, 2.166], [5.109, 7.546, 1.779], [0.955, 4.331, 0.157], [1.089, 1.19, 0.175], [7.466, 8.447, 0.561], [5.251, 8.837, 8.88]], "O": [[5.052, 0.454, 4.709], [1.176, 2.777, 0.965], [4.383, 5.97, 2.076], [6.476, 1.188, 10.295], [0.721, 6.762, 6.129], [2.519, 0.718, 1.159], [1.906, 2.291, 3.809], [3.538, 0.463, 6.858], [8.841, 7.749, 10.294], [4.382, 7.67, 7.978], [8.034, 2.23, 8.222], [4.135, 4.833, 10.121], [1.422, 8.954, 7.709], [2.157, 5.237, 1.251], [2.694, 9.586, 3.646], [8.256, 0.268, 6.634], [10.002, 5.322, 0.037], [9.29, 6.506, 2.191], [3.799, 9.839, 9.41], [5.744, 8.504, 0.137], [3.464, 8.244, 1.434], [7.124, 4.791, 2.007], [1.613, 1.187, 8.847], [7.431, 6.472, 4.087], [7.193, 8.703, 5.457], [7.911, 9.845, 1.633], [5.932, 1.701, 6.799], [3.602, 2.811, 8.426], [8.175, 3.112, 0.251], [0.143, 9.103, 2.691], [6.813, 9.051, 8.119], [0.607, 9.128, 5.242], [6.877, 7.27, 1.757], [3.894, 2.734, 5.459], [8.099, 2.542, 5.478], [1.706, 7.16, 3.647], [9.172, 3.463, 2.849], [1.586, 2.685, 6.561], [1.975, 4.679, 4.857], [5.733, 6.63, 5.915], [4.459, 5.082, 7.543], [3.259, 6.751, 5.766], [10.111, 0.395, 0.745], [9.262, 8.352, 7.1], [7.129, 2.111, 2.51], [1.272, 3.841, 8.94], [6.06, 3.56, 9.096], [3.827, 3.261, 1.884], [0.903, 7.489, 0.784], [5.312, 8.15, 3.634], [9.306, 0.725, 3.408], [5.015, 10.352, 1.988]], "Si": [[2.328, 3.082, 5.141], [1.28, 8.878, 3.819], [0.405, 8.311, 6.648], [1.998, 2.686, 8.13], [7.953, 3.421, 1.812], [7.771, 6.173, 2.555], [4.439, 6.545, 6.86], [9.529, 10.242, 2.12], [7.564, 1.717, 6.742], [4.582, 4.063, 8.773], [6.392, 7.512, 4.765], [7.856, 9.155, 6.887], [9.887, 6.793, 0.648], [4.58, 1.316, 5.968], [1.887, 6.253, 5.124], [3.762, 4.729, 1.268], [7.158, 2.466, 9.552]]}}, "structure_relaxed_by_dft": {"cubic_cell_side_angstrom": 10.415, "positions_angstrom": {"Al": [[8.562, 2.187, 3.883], [3.702, 9.933, 0.77], [2.583, 10.152, 8.091], [4.414, 9.76, 3.619], [2.313, 6.934, 1.786], [6.558, 0.724, 1.542], [2.378, 2.274, 2.156], [5.109, 7.564, 1.764], [0.885, 4.315, 0.133], [1.043, 1.184, 0.16], [7.489, 8.441, 0.568], [5.268, 8.862, 8.876]], "O": [[5.08, 0.438, 4.715], [1.101, 2.764, 0.962], [4.211, 6.031, 2.05], [6.488, 1.195, 10.282], [0.709, 6.737, 6.139], [2.472, 0.722, 1.156], [1.921, 2.31, 3.82], [3.543, 0.433, 6.847], [8.921, 7.823, 10.344], [4.398, 7.652, 8.032], [8.065, 2.192, 8.211], [4.205, 4.854, 10.119], [1.42, 8.921, 7.715], [2.121, 5.188, 1.182], [2.683, 9.61, 3.671], [8.285, 0.261, 6.585], [9.967, 5.358, 0.056], [9.276, 6.533, 2.218], [3.8, 9.855, 9.407], [5.77, 8.555, 0.141], [3.484, 8.29, 1.442], [7.135, 4.767, 1.989], [1.602, 1.18, 8.837], [7.382, 6.437, 4.07], [7.218, 8.693, 5.44], [7.889, 9.834, 1.669], [5.949, 1.633, 6.832], [3.585, 2.823, 8.458], [8.183, 3.103, 0.232], [0.155, 9.122, 2.684], [6.815, 9.065, 8.089], [0.603, 9.109, 5.248], [6.854, 7.214, 1.708], [3.93, 2.715, 5.471], [8.057, 2.559, 5.467], [1.735, 7.164, 3.666], [9.187, 3.456, 2.836], [1.609, 2.693, 6.556], [2.058, 4.692, 4.87], [5.732, 6.654, 5.94], [4.436, 5.07, 7.52], [3.247, 6.812, 5.824], [10.062, 0.398, 0.741], [9.262, 8.337, 7.12], [7.15, 2.103, 2.493], [1.235, 3.832, 8.927], [6.074, 3.545, 9.052], [3.802, 3.255, 1.855], [0.969, 7.465, 0.858], [5.317, 8.155, 3.621], [9.318, 0.735, 3.429], [4.988, 10.399, 1.987]], "Si": [[2.376, 3.087, 5.153], [1.275, 8.874, 3.822], [0.396, 8.29, 6.647], [1.989, 2.692, 8.133], [7.972, 3.403, 1.796], [7.763, 6.149, 2.547], [4.441, 6.555, 6.89], [9.515, 10.249, 2.141], [7.576, 1.701, 6.732], [4.591, 4.058, 8.759], [6.394, 7.504, 4.768], [7.874, 9.153, 6.869], [9.928, 6.822, 0.698], [4.6, 1.298, 5.983], [1.904, 6.265, 5.155], [3.715, 4.71, 1.224], [7.176, 2.462, 9.526]]}}, "run_times": ["a learned potential's quench at 7 K/ps in LAMMPS, 4 melts to a run, 4 runs (399 atoms): 2,968 to 4,269 s each on 4 vCPUs (AMD EPYC, Intel Xeon).", "a learned potential's quench of 6 small cells in LAMMPS (79 atoms): 224 s on 4 vCPUs (AMD EPYC).", "r²SCAN relaxation, 6 runs (76 to 84 atoms): 34 to 65 s each on 16 vCPUs (AMD EPYC, Intel Xeon).", "r²SCAN single point, 6 runs (76 to 84 atoms): 4 to 8 s each on 16 vCPUs (AMD EPYC).", "HSE06 single point, 6 runs (76 to 84 atoms): 15 to 19 s each on 16 vCPUs (AMD EPYC)."]}